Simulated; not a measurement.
{"material": "amorphous Ge₃₂Si₇Se₆₁", "family": "chalcogenide glasses", "design": {"Ge": 32, "As": 0, "Sb": 0, "Si": 7, "Ga": 0, "chalcogens": {"Se": 100}}, "nominal_atomic_percent": {"Ge": 32, "Si": 7, "Se": 61.0}, "method": "One small cell of this glass, which a learned potential quenched from the melt. r²SCAN-D3 in the DFT code relaxed the atoms without spin, in a cell whose volume the potential had set, and HSE06 was run on the result. A gap lies between a cell's highest filled and lowest empty levels at Γ. The gap without tail states leaves about four orbitals per hundred atoms out of each band. The formation energy is from the elements' crystals, with no correction. The quench is many orders of magnitude faster than any real melt's, and the glass has no hydrogen or pores, so a deposited film may be denser or lighter. This composition may crystallise or unmix when it is really melted. In tests r²SCAN-D3 lowered the potential's resting cells by 20 to 75 meV/atom, so the potential's structures are approximate.", "check_against_measurements": "None of these values has been checked against measurements.", "atoms_in_the_cell": {"Ge": 26, "Se": 49, "Si": 6}, "shows_crystalline_order": false, "formation_energy_ev_per_atom": -0.218, "r2scan_gap_ev": 0.706, "r2scan_gap_without_tail_states_ev": 1.602, "hse06_gap_ev": 1.124, "hse06_gap_without_tail_states_ev": 2.106, "relaxation": {"converged": true, "steps": 12, "energy_change_ev": -1.691, "largest_force_left_ev_per_angstrom": 0.05}, "structure_from_the_learned_potential": {"cubic_cell_side_angstrom": 13.359, "positions_angstrom": {"Ge": [[7.576, 6.486, 11.228], [0.982, 2.975, 9.999], [5.841, 9.423, 9.59], [6.831, 11.857, 9.518], [10.683, 2.853, 5.964], [11.392, 5.83, 5.788], [2.493, 12.355, 6.224], [9.968, 4.783, 2.208], [5.584, 1.321, 10.17], [9.821, 0.634, 1.156], [3.677, 1.99, 2.025], [2.835, 4.737, 0.553], [9.43, 11.025, 7.011], [9.982, 9.009, 10.395], [2.467, 7.882, 10.472], [4.545, 4.762, 4.522], [11.719, 2.786, 12.194], [0.757, 8.858, 2.305], [8.87, 0.046, 4.092], [7.385, 3.207, 3.119], [6.604, 7.39, 3.532], [1.76, 12.697, 9.232], [12.415, 1.567, 9.062], [12.375, 12.647, 12.239], [3.021, 11.78, 3.264], [3.347, 2.149, 11.072]], "Se": [[10.162, 6.4, 10.889], [12.719, 7.364, 7.02], [11.951, 5.706, 1.039], [8.412, 2.115, 5.26], [12.243, 4.008, 4.518], [7.262, 3.05, 10.019], [2.332, 10.769, 7.96], [10.952, 9.104, 13.141], [0.152, 8.934, 10.183], [4.594, 3.915, 7.376], [7.063, 6.413, 8.739], [11.744, 0.945, 6.812], [3.276, 13.122, 1.346], [9.738, 2.94, 0.282], [1.041, 4.54, 8.158], [8.516, 6.43, 0.902], [0.551, 11.129, 13.236], [9.105, 8.689, 7.566], [10.077, 12.44, 12.712], [13.333, 4.446, 11.648], [3.119, 7.512, 8.048], [5.108, 2.283, 3.954], [7.869, 11.618, 5.34], [13.21, 1.259, 13.212], [1.421, 6.943, 3.721], [9.235, 12.162, 9.07], [10.116, 4.646, 7.389], [4.531, 12.129, 5.032], [10.386, 7.478, 4.396], [7.009, 5.216, 4.731], [4.752, 8.037, 5.081], [2.863, 13.074, 11.275], [4.592, 2.924, 13.35], [3.276, 9.674, 1.995], [11.068, 0.146, 3.142], [1.087, 7.609, 0.117], [6.651, 13.061, 11.592], [5.674, 0.074, 8.118], [7.636, 0.195, 2.022], [4.086, 5.114, 10.605], [2.151, 0.963, 7.528], [12.703, 12.534, 9.761], [0.967, 12.021, 4.422], [10.49, 2.185, 10.276], [7.62, 9.041, 11.392], [1.839, 3.401, 2.383], [4.027, 9.644, 11.204], [11.596, 10.86, 6.041], [4.681, 6.164, 2.029]], "Si": [[10.449, 6.842, 13.151], [11.021, 8.675, 6.247], [5.851, 4.589, 9.18], [3.474, 7.722, 3.252], [13.179, 9.128, 12.398], [3.128, 5.305, 8.497]]}}, "structure_relaxed_by_dft": {"cubic_cell_side_angstrom": 13.359, "positions_angstrom": {"Ge": [[7.363, 6.477, 11.237], [1.025, 2.874, 9.935], [5.803, 9.375, 9.407], [6.59, 11.862, 9.583], [10.75, 2.816, 5.947], [11.419, 5.815, 5.789], [2.373, 12.299, 6.237], [9.885, 4.622, 2.132], [5.288, 1.335, 10.196], [9.743, 0.585, 0.869], [4.108, 2.168, 2.174], [3.478, 4.821, 0.56], [9.347, 11.122, 6.972], [9.95, 8.821, 10.541], [2.458, 7.716, 10.542], [4.705, 4.992, 4.791], [11.628, 2.791, 12.029], [0.708, 8.925, 2.455], [8.975, 0.015, 3.824], [7.372, 3.374, 3.259], [6.889, 7.531, 3.592], [1.776, 12.514, 9.263], [12.404, 1.47, 9.086], [12.377, 12.622, 12.175], [3.165, 11.935, 3.296], [3.092, 2.003, 11.385]], "Se": [[9.996, 6.212, 11.009], [12.507, 7.305, 7.272], [11.901, 5.605, 1.12], [8.572, 1.97, 5.216], [12.296, 3.979, 4.548], [7.107, 2.939, 9.894], [2.019, 10.619, 7.864], [10.851, 8.983, 13.152], [0.038, 8.985, 10.293], [4.515, 3.969, 7.259], [7.034, 6.384, 8.71], [11.81, 0.918, 6.805], [3.822, 13.265, 1.455], [9.603, 2.877, 0.053], [0.961, 4.386, 8.062], [8.434, 6.313, 0.983], [0.338, 11.128, 0.037], [8.875, 8.808, 7.327], [10.016, 12.454, 12.403], [13.19, 4.433, 11.431], [2.969, 7.489, 8.007], [5.24, 2.343, 4.275], [8.166, 11.442, 4.882], [13.155, 1.275, 13.073], [1.625, 7.152, 3.959], [9.006, 12.357, 8.889], [10.025, 4.578, 7.294], [4.511, 12.103, 5.224], [10.578, 7.497, 4.324], [7.186, 5.328, 4.881], [5.009, 8.191, 5.208], [2.765, 12.848, 11.289], [5.401, 3.187, 0.497], [3.197, 9.835, 2.08], [11.122, 0.245, 2.785], [1.085, 7.668, 0.283], [6.494, 13.174, 11.633], [5.406, 0.049, 8.173], [7.629, 0.178, 1.864], [3.962, 4.937, 10.484], [1.992, 0.85, 7.604], [12.652, 12.415, 9.717], [1.035, 12.302, 4.265], [10.399, 2.061, 10.157], [7.535, 9.004, 11.326], [2.212, 3.519, 2.251], [4.038, 9.488, 11.092], [11.623, 10.805, 6.288], [4.956, 6.741, 2.0]], "Si": [[10.366, 6.716, 13.243], [10.941, 8.644, 6.302], [5.831, 4.567, 9.104], [3.651, 7.931, 3.454], [13.147, 9.084, 12.488], [2.982, 5.321, 8.406]]}}, "run_times": ["a learned potential's quench at 0.5 K/ps in LAMMPS, 4 melts to a run, 4 runs (400 atoms): 4,837 to 4,864 s each on 4 vCPUs (AMD EPYC).", "a learned potential's quench of 6 small cells in LAMMPS (82 atoms): 174 s on 4 vCPUs (AMD EPYC).", "r²SCAN-D3 relaxation, 6 runs (79 to 82 atoms): 107 to 469 s each on 16 vCPUs (AMD EPYC, Intel Xeon).", "r²SCAN-D3 single point, 6 runs (79 to 82 atoms): 13 to 22 s each on 16 vCPUs (AMD EPYC, Intel Xeon).", "HSE06 single point, 6 runs (79 to 82 atoms): 36 to 48 s each on 16 vCPUs (AMD EPYC, Intel Xeon)."]}